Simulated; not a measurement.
{"formula": "FePtAs6", "space_group": "C2/m", "property": "effective masses", "method": {"name": "r²SCAN without spin–orbit coupling or phonons, as the bare bands' conductivity masses, averaged over each edge's carriers at 300 K", "program": "The DFT code and BoltzTraP2 26.3.1", "known_error": "Our tests don't cover masses that fail their checks, or that are from a gap under 0.1 eV."}, "notes": ["Carrier masses, by BoltzTraP2 on the DFT code's bands in r²SCAN without spin–orbit coupling, whose gap is 0.09 eV. They are averaged over the carriers in all of a band edge's valleys at 300 K, with one relaxation time. Below, k is in the reciprocal axes of the conventional cell. The figures in these notes are only a guide, and aren't given as values.", "The remaining notes are on the crystal's structure and ground state.", "The ground state's two gaps alone don't show whether spin–orbit coupling has inverted the bands."], "caution": "Some of these results are doubtful; see the notes after them.", "structure": {"cell": {"a": 11.845, "b": 8.39, "c": 8.408, "beta": 134.77}, "sites": [["Fe", "4e", 0.25, 0.25, 0], ["Pt", "4f", 0.25, 0.25, 0.5], ["As", "4i", 0.1434, 0, 0.2853], ["As", "4i", 0.1662, 0, 0.0143], ["As", "8j", 0.0113, 0.3525, 0.8572], ["As", "8j", 0.1469, 0.1547, 0.6587]], "relaxed_in": "r²SCAN", "starting_structure": "a guess, made by putting other elements into another crystal's structure, and relaxing or resizing it with learned potentials"}, "values": {"electron_mass_mₑ": null, "hole_mass_mₑ": null}, "ground_state": {"method": "r²SCAN", "program": "dft", "energy_above_hull_meV_per_atom": 0, "magnetic_order": "none"}, "notes_on_the_results": {"notes": ["Electrons, whose edge lies at a point near k = (0.4, 0, −0.15): 0.31 mₑ along b, 0.34 at 3° from the normal to the ab plane and 1.03 at 3° from a, with a harmonic mean of 0.42. Their density-of-states mass, with all bands and valleys, is 0.81 mₑ. At the edge's own wavevector, the next band lies 0.45 eV higher. Among the states within 0.1 eV of the edge, that vertical distance falls to about 0.01 eV.", "Holes, whose edge lies at Γ: 0.045 mₑ at 8° from the normal to the ab plane, 0.072 along b and 0.11 at 8° from a, with a harmonic mean of 0.066. Their density-of-states mass, with all bands and valleys, is 0.056 mₑ. At the edge's own wavevector, the next band lies 0.89 eV lower. Among the states within 0.1 eV of the edge, that vertical distance falls to about 0.80 eV.", "With a gap under 0.1 eV the masses are unsure, since a slight error in the levels could close it, or change a light mass greatly.", "The remaining notes are on the crystal's structure and ground state.", "In r²SCAN, a gap as narrow as this crystal's is often half the real one, or less."]}, "run_times": {"this_property": ["r²SCAN single point with band energies, 6 runs (16 atoms, 72 k-points): from 9 s (bands at 57 k-points) to 58 s (bands at 281 k-points) on 16 vCPUs, summing to 3.2 min.", "r²SCAN single point with band energies (16 atoms, 72 k-points, bands at 1 k-point): 26 s on 4 vCPUs (Intel Xeon).", "BoltzTraP2, band interpolation and Boltzmann transport (16 atoms, 5 bands, 801 irreducible k-points): 51 s on 4 vCPUs (AMD EPYC).", "Together these used 56 vCPU-minutes."]}}